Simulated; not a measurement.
{"material": "P4/nmm LaCuOSe(100) on I4/mmm OsAl₂(110)", "family": "junctions of semiconductors and insulators", "design": {"substrate": "OsAl2", "film": "LaCuOSe", "fit": 1}, "method": "One abrupt interface between two stoichiometric slabs in vacuum, at 0 K, with the film strained to the substrate. Indices are on the axes of each space group's standard setting. Each crystal was relaxed beforehand in r²SCAN+rVV10 in VASP. The learned potential PET-MAD ranked its faces and endings, and with D3 chose the arrangement, and but for magnetic metals and some other magnets set the film's thinning and inner displacements and each slab's far face, which DFT holds as they are. r²SCAN+rVV10 in our DFT code (PAW, 480 eV, dipole correction) relaxed up to 6 Å on each side of the interface, and the same atoms of each slab alone, for up to three pairs of endings. The values are those of the pair with the highest work of separation less the cost of its two cuts, which is the potential's less what the bare slabs gain in DFT. Band edges are those of the unstrained bulk crystals in HSE06, plus any spin–orbit shift from r²SCAN in VASP, lined up by the atoms' potentials in each slab's middle, and followed to the interface along any field there.", "check_against_measurements": {"summary": "The valence offsets were compared with published measurements on 103 pairs, whatever face was measured, and the conduction offsets on 40, many of them derived from measured gaps. They were 0.91 and 0.93 eV off (root mean square). Half of the valence offsets were within 0.38 eV, but 19 missed by over 1 eV, and the worst by 3.9 eV. Sorted afterwards, those with a face that is said to be made neutral by a partly filled plane, or with a warning of a field, did no better than predicting no change, and those with a gap of over 6 eV were about 1.2 eV off. The work and the dipole are unchecked. About a fifth of the library was added after this comparison: most of its magnets, ordered alloys and semimetals, every crystal of over 24 atoms, and those with Pr, Nd or a noble gas.", "properties": {"valence offset": {"bar": "missed, with a mean error in a change of 0.92 eV, against a bar of 0.35 and 1.76 for predicting no change", "least_change_taken_as_resolved": "0.95 eV"}, "conduction offset": {"bar": "missed, with a mean error in a change of 0.70 eV, against a bar of 0.35 and 1.42 for predicting no change", "least_change_taken_as_resolved": "0.95 eV"}}}, "known_limit": "Our DFT code often warns that a k-mesh, which is shifted off Γ, lacks the crystal's symmetry. For 107 bulk crystals with that warning, the HSE06 gaps were within 0.1 eV of VASP's. Its effect on the slabs is untested.", "warnings": ["Nothing tests how far the two crystals would react in time, or whether this interface could be grown. Other faces, endings or oxygen contents can give very different values."], "caution": "Some of these results are doubtful; see the notes after them.", "substrate": {"formula": "OsAl2", "space_group": "I4/mmm", "lattice_lengths_A": [3.149, 3.149, 8.285], "face": "(110)", "cells_in_the_ending": 1, "outer_planes_before_relaxing": "OsAl₂, OsAl₂ at 2.2 Å", "on_the_relaxed_bare_face": "each element's outermost atom lies at a depth of 0.0 Å for Al and 0.1 Å for Os", "hse06_gap_eV": 1.03, "r2scan_rvv10_gap_without_spin_orbit_coupling_eV": 0.5, "spin_orbit_coupling_included": true, "bare_ionisation_energy_eV": 4.84, "bare_electron_affinity_eV": 3.8}, "film": {"formula": "LaCuOSe", "space_group": "P4/nmm", "lattice_lengths_A": [4.043, 4.043, 8.748], "face": "(100)", "cells_in_the_ending": 1, "outer_planes_before_relaxing": "LaCuOSe, LaCuOSe at 2.0 Å", "on_the_relaxed_bare_face": "each element's outermost atom lies at a depth of 0.0 Å for Se, 0.0 Å for O, 0.2 Å for La and 0.7 Å for Cu", "note": "The lattice lengths are the unstrained crystal's, and the bare levels the strained film's.", "hse06_gap_eV": 2.62, "r2scan_rvv10_gap_without_spin_orbit_coupling_eV": 1.82, "spin_orbit_coupling_included": true, "bare_ionisation_energy_eV": 4.25, "bare_electron_affinity_eV": 1.62}, "fit": "2 cells of LaCuOSe(100) on 4 of OsAl₂(110), with [010] along [001], in 73.8 Å² and 192 atoms; the film is strained by +2.5% and +1.8% in the plane and −1.2% along its normal", "values": {"valence_offset_eV": -0.76, "conduction_offset_eV": 0.83, "work_of_separation_J_per_m2": 1.39, "shortest_distance_across_A": 1.86, "interface_dipole_eV": -1.35, "alignment": "straddling (type I), with the lower conduction edge in OsAl₂ and the higher valence edge in OsAl₂"}, "standard_errors": {}, "definitions": {"valence_offset_eV": "The film's valence edge less the substrate's.", "conduction_offset_eV": "The film's conduction edge less the substrate's.", "work_of_separation_J_per_m2": "The energy to part the interface into two relaxed slabs, with the film still strained.", "shortest_distance_across_A": "The shortest distance between an atom of the substrate and one of the film.", "interface_dipole_eV": "How far joining raises the film's levels against the substrate's, from where a common vacuum level puts them."}, "search": ["the learned potential PET-MAD, with D3's dispersion, relaxed 32 placings, and has a work of separation of 1.53 J/m² for this one", "OsAl₂ ends, before relaxing and in one cell of its face, in OsAl₂, OsAl₂ at 2.2 Å", "LaCuOSe ends, before relaxing and in one cell of its face, in LaCuOSe, LaCuOSe at 2.0 Å"], "other_endings": [], "bonding": "shortest distance across 1.86 Å (O–Al, the film's atom first); contacts within 1.17 times their covalent radii and 0.7 Å of both atoms' shortest: O–Al 1.4 per nm² at 1.86 Å, Cu–Al 5.4 per nm² at 2.42–2.74 Å, Cu–Os 2.7 per nm² at 2.60–2.64 Å, Se–Os 2.7 per nm² at 2.64–2.68 Å, Se–Al 1.4 per nm² at 2.79 Å, La–Os 2.7 per nm² at 3.09–3.19 Å, La–Al 2.7 per nm² at 3.22–3.28 Å", "structure": {"cell_A": [[0.0, 8.285, 0.0], [-8.907, 0.0, 0.0], [0.0, 0.0, 51.84]], "symbols": "Os Al Al Os Al Al Os Al Al Os Al Al Os Al Al Os Al Al Os Al Al Os Al Al Os Al Al Os Al Al Os Al Al Os Al Al Os Al Al Os Al Al Os Al Al Os Al Al Os Al Al Os Al Al Os Al Al Os Al Al Os Al Al Os Al Al Os Al Al Os Al Al Os Al Al Os Al Al Os Al Al Os Al Al Os Al Al Os Al Al Os Al Al Os Al Al Os Al Al Os Al Al Os Al Al Os Al Al Os Al Al Os Al Al Os Al Al Os Al Al La Cu O Se La Cu O Se La Cu O Se La Cu O Se La Cu O Se La Cu O Se La Cu O Se La Cu O Se La Cu O Se La Cu O Se La Cu O Se La Cu O Se La Cu O Se La Cu O Se La Cu O Se La Cu O Se La Cu O Se La Cu O Se", "substrate_atoms": 120, "positions_from_the_learned_potential_A": [[-2.23, 8.28, 6.74], [-2.23, 2.81, 6.55], [-4.46, 1.34, 6.56], [-4.45, 0.0, 8.94], [-4.45, 2.82, 8.87], [-2.23, 1.33, 8.86], [-2.23, 0.0, 11.13], [-2.23, 2.81, 11.13], [-4.45, 1.34, 11.13], [-4.45, 0.0, 13.36], [-4.45, 2.81, 13.36], [-2.23, 1.34, 13.36], [-2.23, 0.0, 15.59], [-2.23, 2.81, 15.59], [-4.45, 1.34, 15.59], [-4.45, 0.0, 17.81], [-4.45, 2.81, 17.81], [-2.23, 1.34, 17.81], [-2.23, 0.0, 20.04], [-2.23, 2.81, 20.04], [-4.45, 1.34, 20.04], [-4.46, 8.28, 22.25], [-4.46, 2.83, 22.28], [-2.23, 1.34, 22.28], [-2.21, 0.0, 24.44], [-2.23, 2.75, 24.59], [-4.46, 1.3, 24.48], [-4.42, 0.05, 26.68], [-4.41, 2.76, 26.68], [-2.18, 1.32, 27.41], [-4.45, 4.14, 6.74], [-4.45, 6.95, 6.55], [-6.68, 5.48, 6.56], [-6.68, 4.14, 8.94], [-6.68, 6.96, 8.87], [-4.46, 5.47, 8.86], [-4.45, 4.14, 11.13], [-4.45, 6.95, 11.13], [-6.68, 5.48, 11.13], [-6.68, 4.14, 13.36], [-6.68, 6.95, 13.36], [-4.45, 5.48, 13.36], [-4.45, 4.14, 15.59], [-4.45, 6.95, 15.59], [-6.68, 5.48, 15.59], [-6.68, 4.14, 17.81], [-6.68, 6.95, 17.81], [-4.45, 5.48, 17.81], [-4.45, 4.14, 20.04], [-4.45, 6.95, 20.04], [-6.68, 5.48, 20.04], [-6.68, 4.15, 22.26], [-6.68, 6.95, 22.29], [-4.45, 5.47, 22.28], [-4.48, 4.16, 24.49], [-4.45, 6.96, 24.53], [-6.69, 5.5, 24.59], [-6.69, 4.14, 26.76], [-6.63, 6.99, 26.99], [-4.43, 5.48, 26.83], [-6.68, 8.28, 6.74], [-6.68, 2.81, 6.55], [-0.0, 1.34, 6.56], [-8.91, 0.0, 8.94], [-0.0, 2.82, 8.87], [-6.68, 1.33, 8.86], [-6.68, 0.0, 11.13], [-6.68, 2.81, 11.13], [-0.0, 1.34, 11.13], [0.0, 0.0, 13.36], [-0.0, 2.81, 13.36], [-6.68, 1.34, 13.36], [-6.68, 0.0, 15.59], [-6.68, 2.81, 15.59], [-0.0, 1.34, 15.59], [0.0, 0.0, 17.81], [-0.0, 2.81, 17.81], [-6.68, 1.34, 17.81], [-6.68, 0.0, 20.04], [-6.68, 2.81, 20.04], [-8.91, 1.34, 20.04], [-8.9, 0.0, 22.25], [-8.9, 2.82, 22.28], [-6.68, 1.31, 22.29], [-6.68, 8.28, 24.49], [-6.67, 2.84, 24.5], [-8.9, 1.33, 24.52], [-0.0, 8.26, 26.69], [-0.08, 2.78, 26.81], [-6.69, 1.38, 26.71], [-0.0, 4.14, 6.74], [-0.0, 6.95, 6.55], [-2.23, 5.48, 6.56], [-2.23, 4.14, 8.94], [-2.23, 6.96, 8.87], [-0.0, 5.47, 8.86], [-0.0, 4.14, 11.13], [-0.0, 6.95, 11.13], [-2.23, 5.48, 11.13], [-2.23, 4.14, 13.36], [-2.23, 6.95, 13.36], [-0.0, 5.48, 13.36], [-0.0, 4.14, 15.59], [-0.0, 6.95, 15.59], [-2.23, 5.48, 15.59], [-2.23, 4.14, 17.81], [-2.23, 6.95, 17.81], [-0.0, 5.48, 17.81], [-0.0, 4.14, 20.04], [-0.0, 6.95, 20.04], [-2.23, 5.48, 20.04], [-2.23, 4.13, 22.26], [-2.22, 6.98, 22.28], [-0.0, 5.46, 22.28], [-8.88, 4.13, 24.49], [-0.0, 6.97, 24.51], [-2.22, 5.43, 24.46], [-2.24, 4.18, 26.61], [-2.22, 6.97, 26.62], [-0.03, 5.48, 26.77], [-3.17, 7.77, 45.04], [-6.52, 5.7, 44.68], [-2.18, 5.69, 45.22], [-7.55, 7.77, 45.29], [-0.59, 5.69, 43.43], [-6.36, 7.77, 43.14], [-1.75, 7.77, 43.31], [-4.69, 5.7, 43.1], [-2.91, 7.77, 41.19], [-6.28, 5.71, 41.18], [-1.7, 5.7, 41.28], [-7.73, 7.77, 41.17], [-0.46, 5.71, 39.24], [-6.14, 7.77, 39.24], [-1.68, 7.77, 39.24], [-4.66, 5.69, 39.24], [-2.92, 7.75, 37.25], [-6.16, 5.7, 37.25], [-1.71, 5.69, 37.25], [-7.64, 7.78, 37.25], [-0.46, 5.71, 35.25], [-6.14, 7.77, 35.25], [-1.68, 7.77, 35.25], [-4.66, 5.69, 35.25], [-2.92, 7.78, 33.33], [-6.29, 5.7, 33.4], [-1.74, 5.69, 33.27], [-7.69, 7.78, 33.25], [-0.45, 5.71, 31.21], [-6.02, 7.72, 31.5], [-1.68, 7.82, 31.4], [-4.98, 5.59, 31.18], [-3.16, 7.62, 29.6], [-5.83, 5.13, 28.97], [-2.03, 5.71, 29.62], [-8.07, 7.86, 29.12], [-3.17, 3.63, 45.04], [-6.52, 1.56, 44.68], [-2.18, 1.55, 45.22], [-7.55, 3.63, 45.29], [-0.59, 1.55, 43.43], [-6.36, 3.63, 43.14], [-1.75, 3.62, 43.31], [-4.69, 1.56, 43.1], [-2.91, 3.63, 41.19], [-6.28, 1.56, 41.18], [-1.7, 1.55, 41.28], [-7.73, 3.63, 41.17], [-0.46, 1.56, 39.24], [-6.14, 3.62, 39.24], [-1.68, 3.62, 39.24], [-4.66, 1.55, 39.24], [-2.92, 3.61, 37.25], [-6.16, 1.56, 37.25], [-1.71, 1.55, 37.25], [-7.64, 3.64, 37.25], [-0.46, 1.56, 35.25], [-6.14, 3.62, 35.25], [-1.68, 3.62, 35.25], [-4.66, 1.55, 35.25], [-2.9, 3.61, 33.3], [-6.19, 1.56, 33.29], [-1.73, 1.56, 33.29], [-7.66, 3.6, 33.23], [-0.51, 1.53, 31.16], [-6.42, 3.43, 31.08], [-1.62, 3.57, 31.33], [-4.89, 1.51, 31.11], [-3.02, 3.68, 29.48], [-5.81, 0.47, 28.89], [-2.08, 1.5, 29.26], [-7.88, 3.72, 29.11]], "relaxed_positions_A": [[-2.23, 8.28, 6.74], [-2.23, 2.81, 6.55], [-4.46, 1.34, 6.56], [-4.45, 0.0, 8.94], [-4.45, 2.82, 8.87], [-2.23, 1.33, 8.86], [-2.23, 0.0, 11.13], [-2.23, 2.81, 11.13], [-4.45, 1.34, 11.13], [-4.45, 0.0, 13.36], [-4.45, 2.81, 13.36], [-2.23, 1.34, 13.36], [-2.23, 0.0, 15.59], [-2.23, 2.81, 15.59], [-4.45, 1.34, 15.59], [-4.45, 0.0, 17.81], [-4.45, 2.81, 17.81], [-2.23, 1.34, 17.81], [-2.23, 0.0, 20.04], [-2.23, 2.81, 20.04], [-4.45, 1.34, 20.04], [-4.44, 8.28, 22.26], [-4.44, 2.81, 22.27], [-2.21, 1.35, 22.28], [-2.18, 0.01, 24.47], [-2.2, 2.75, 24.58], [-4.43, 1.3, 24.47], [-4.4, 0.03, 26.7], [-4.37, 2.75, 26.64], [-2.14, 1.34, 27.43], [-4.45, 4.14, 6.74], [-4.45, 6.95, 6.55], [-6.68, 5.48, 6.56], [-6.68, 4.14, 8.94], [-6.68, 6.96, 8.87], [-4.46, 5.47, 8.86], [-4.45, 4.14, 11.13], [-4.45, 6.95, 11.13], [-6.68, 5.48, 11.13], [-6.68, 4.14, 13.36], [-6.68, 6.95, 13.36], [-4.45, 5.48, 13.36], [-4.45, 4.14, 15.59], [-4.45, 6.95, 15.59], [-6.68, 5.48, 15.59], [-6.68, 4.14, 17.81], [-6.68, 6.95, 17.81], [-4.45, 5.48, 17.81], [-4.45, 4.14, 20.04], [-4.45, 6.95, 20.04], [-6.68, 5.48, 20.04], [-6.67, 4.14, 22.26], [-6.67, 6.94, 22.26], [-4.43, 5.49, 22.27], [-4.44, 4.16, 24.49], [-4.42, 6.95, 24.53], [-6.66, 5.47, 24.49], [-6.64, 4.15, 26.76], [-6.62, 6.94, 26.68], [-4.41, 5.47, 26.79], [-6.68, 8.28, 6.74], [-6.68, 2.81, 6.55], [-0.0, 1.34, 6.56], [-8.91, 0.0, 8.94], [-0.0, 2.82, 8.87], [-6.68, 1.33, 8.86], [-6.68, 0.0, 11.13], [-6.68, 2.81, 11.13], [0.0, 1.34, 11.13], [0.0, 0.0, 13.36], [0.0, 2.81, 13.36], [-6.68, 1.34, 13.36], [-6.68, 0.0, 15.59], [-6.68, 2.81, 15.59], [0.0, 1.34, 15.59], [0.0, 0.0, 17.81], [0.0, 2.81, 17.81], [-6.68, 1.34, 17.81], [-6.68, 0.0, 20.04], [-6.68, 2.81, 20.04], [-8.91, 1.34, 20.04], [-8.89, 0.0, 22.26], [-8.89, 2.8, 22.27], [-6.66, 1.33, 22.26], [-6.66, 8.28, 24.48], [-6.64, 2.81, 24.49], [-8.87, 1.33, 24.51], [0.05, 8.27, 26.73], [0.0, 2.76, 26.77], [-6.63, 1.37, 26.69], [-0.0, 4.14, 6.74], [-0.0, 6.95, 6.55], [-2.23, 5.48, 6.56], [-2.23, 4.14, 8.94], [-2.23, 6.96, 8.87], [-0.0, 5.47, 8.86], [0.0, 4.14, 11.13], [0.0, 6.95, 11.13], [-2.23, 5.48, 11.13], [-2.23, 4.14, 13.36], [-2.23, 6.95, 13.36], [0.0, 5.48, 13.36], [0.0, 4.14, 15.59], [0.0, 6.95, 15.59], [-2.23, 5.48, 15.59], [-2.23, 4.14, 17.81], [-2.23, 6.95, 17.81], [0.0, 5.48, 17.81], [0.0, 4.14, 20.04], [0.0, 6.95, 20.04], [-2.23, 5.48, 20.04], [-2.21, 4.13, 22.28], [-2.21, 6.96, 22.28], [0.01, 5.47, 22.28], [-8.86, 4.12, 24.51], [0.03, 6.96, 24.5], [-2.19, 5.46, 24.46], [-2.19, 4.16, 26.65], [-2.19, 6.99, 26.66], [0.02, 5.51, 26.73], [-3.35, 7.81, 45.1], [-6.69, 5.74, 44.74], [-2.36, 5.73, 45.28], [-7.73, 7.81, 45.35], [-0.76, 5.73, 43.49], [-6.53, 7.81, 43.19], [-1.93, 7.8, 43.37], [-4.86, 5.74, 43.16], [-3.09, 7.81, 41.25], [-6.46, 5.74, 41.24], [-1.87, 5.73, 41.34], [-7.91, 7.81, 41.23], [-0.64, 5.74, 39.3], [-6.31, 7.8, 39.3], [-1.85, 7.8, 39.3], [-4.83, 5.73, 39.3], [-3.1, 7.79, 37.3], [-6.34, 5.74, 37.3], [-1.88, 5.73, 37.3], [-7.81, 7.81, 37.31], [-0.64, 5.74, 35.31], [-6.31, 7.8, 35.31], [-1.85, 7.8, 35.31], [-4.83, 5.73, 35.31], [-3.12, 7.82, 33.37], [-6.42, 5.7, 33.42], [-1.92, 5.72, 33.32], [-7.79, 7.81, 33.26], [-0.67, 5.74, 31.24], [-6.43, 7.9, 31.13], [-1.84, 7.84, 31.44], [-5.11, 5.71, 31.26], [-3.33, 7.72, 29.65], [-5.97, 5.51, 28.92], [-2.21, 5.73, 29.54], [-8.3, 7.88, 29.28], [-3.35, 3.66, 45.1], [-6.69, 1.6, 44.74], [-2.36, 1.59, 45.28], [-7.73, 3.67, 45.35], [-0.76, 1.59, 43.49], [-6.53, 3.67, 43.19], [-1.93, 3.66, 43.37], [-4.86, 1.6, 43.16], [-3.09, 3.66, 41.25], [-6.46, 1.6, 41.24], [-1.87, 1.59, 41.34], [-7.91, 3.67, 41.23], [-0.64, 1.6, 39.3], [-6.31, 3.66, 39.3], [-1.85, 3.66, 39.3], [-4.83, 1.58, 39.3], [-3.1, 3.65, 37.3], [-6.34, 1.6, 37.3], [-1.88, 1.58, 37.3], [-7.81, 3.67, 37.31], [-0.64, 1.6, 35.31], [-6.31, 3.66, 35.31], [-1.85, 3.66, 35.31], [-4.83, 1.58, 35.31], [-3.1, 3.65, 33.33], [-6.37, 1.6, 33.36], [-1.89, 1.6, 33.34], [-7.84, 3.65, 33.28], [-0.67, 1.59, 31.23], [-6.46, 3.57, 31.19], [-1.84, 3.62, 31.34], [-4.96, 1.61, 31.33], [-3.26, 3.69, 29.51], [-6.1, -0.06, 28.66], [-2.16, 1.54, 29.27], [-7.86, 3.84, 29.12]], "largest_force_eV_per_A": 0.064}, "notes_on_the_results": {"warnings": ["The slab of OsAl₂ carries a field, by which its levels are put 0.13 eV lower at the interface than in its middle. The values are less sure for that.", "Alone, the slab of OsAl₂ has states deep in its gap, as a face that isn't fully reconstructed does. Its bare levels, the dipole and the work may therefore be far from a real surface's, and so may the line-up where the crystals hardly bond.", "In the slab of LaCuOSe, the elements' potentials have shifted from the bulk's by amounts that differ by 0.36 eV, and their mean places its edges.", "The joined cell has next to no gap in r²SCAN, so the offsets depend on how the states there are filled.", "The joined cell has rearranged, moving an atom of Cu in LaCuOSe by 1.8 Å, and another search could end elsewhere.", "The crystals have begun to react or mix, and the values include that. These atoms have lost at least half of their shortest bonds to their own crystal, and are bonded to the other: 1 Cu of LaCuOSe (from Se to Al)."]}, "run_times": ["structure search with the learned potential PET-MAD and D3 (192 atoms): 481 s on 16 vCPUs (AMD EPYC).", "r²SCAN+rVV10 potentials and edges of a bulk crystal in our DFT code, 2 runs (3 to 8 atoms): 3 to 5 s each on 16 vCPUs (AMD EPYC).", "HSE06 band edges of a bulk crystal in our DFT code, 2 runs (3 to 8 atoms): 5 to 14 s each on 16 vCPUs (AMD EPYC, Intel Xeon).", "r²SCAN+rVV10 relaxation of a slab in our DFT code, 3 runs (72 to 192 atoms): 74 to 721 s each on 16 vCPUs (AMD EPYC).", "r²SCAN+rVV10 single point of a slab in our DFT code (192 atoms): 243 s on 60 vCPUs (AMD EPYC).", "r²SCAN+rVV10 single point of a slab in our DFT code, 2 runs (72 to 120 atoms): 88 to 165 s each on 16 vCPUs (AMD EPYC)."]}